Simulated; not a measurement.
{"property": "segregation of a dopant, solute or vacancy to a planar fault", "host": "SiC", "host_structure": "4H", "fault": "stacking fault (4,1) on (0 0 0 1)", "guest": "P on a site of C, at a charge of +1", "series": ["Guests on sites of C at the stacking fault (4,1) on (0 0 0 1) in 4H-SiC"], "definition": "A segregation energy is that of the cell with the guest at a site, less that with it at the reference, 9.8 Å from the fault's middle. A negative one means that the fault binds the guest. The fault's numbers are Zhdanov's, counted towards the Si face. The cell has a uniform background of opposite charge, and no free carriers. The record is for this charge alone, which needn't be the stable one. The fault is polar: in r²SCAN an electron's potential energy steps by −0.068 eV across it, as the height rises towards the cation face. So a positive guest lies 0.068 eV higher anywhere above the fault, until free carriers screen the step. Its energies are shifted to count from the crystal on the other side, with the repeated cell's own field taken out. Every method takes r²SCAN's step, so they agree more than they otherwise would. The perfect crystal has two unlike sites, and the reference is the lower, which is cubic. Far from the fault the hexagonal one lies 0.010 eV higher in r²SCAN, and that much of such a site's energy isn't the fault's doing.", "method": "r²SCAN in VASP 6.6.1, with plane waves and PAW, in a fixed periodic cell of 216 sites, in which the faults lie 23 Å apart and the guest 10.7 Å from its images. The learned potential PET-MAD, which knows no charge, relaxed 24 starts, with the guest or its neighbours pushed off each site. r²SCAN relaxed every atom, from each ideal site, shaken and without symmetry. It took the PAW files C, Si and P, and our own optimiser moved the atoms. Any Bader charges are critic2's, on VASP's grid, and any moments are within the PAW spheres. The plane waves had a cutoff of 500 eV, with Gaussian smearing of 0.01 eV, and energies are taken to zero width. The k-mesh was 2×2×1, shifted off Γ. Each final structure was run with and without spin, unless it had closed shells and a gap of over 0.4 eV, and the lower state kept. HSE06 and PBEsol repeated the main sites as single points on r²SCAN's structures, at 500 and 500 eV. The structures were scaled by 1.001 for PBEsol, which brings the pure host to that functional's own volume. HSE06 began from r²SCAN's spin, at the one k-point (¼, ¼, ¼) and with a coarser grid for the orbitals, and its energies add r²SCAN's change from those to its own mesh and grid. There is no spin–orbit coupling, and no vibration or temperature. Neighbours are listed out to 2.30 Å, or to 1.22 times the nearest one's distance if that is more. The clean fault's and the perfect crystal's values are from smaller cells, with their own meshes and cutoffs. VASP's warning BRMIX is harmless where it comes from starting a charged cell with neutral atoms' densities.", "known_errors": "No segregation energy has been checked against a measurement. Wider or longer cells moved ten guests' energies by 0.003 eV (3%) on average, and at most by 0.019. A search with about three times the starts, and harder shakes, changed one of 32 cases drawn at random by over 0.01 eV: an interstitial H, by 0.08. None of those guests had a lone pair. Any checks and tests that are quoted were made in another program, our DFT code, on like cells. On 33 cases in semiconductors, the two programs' segregation energies differed on average by 0.005 eV (2%) in r²SCAN and 0.004 (2%) in HSE06, and at most by 0.04 of 1.5 eV.", "segregation_energy_on_the_site_nearest_the_fault's_middle_eV": {"r2SCAN": 0.098, "HSE06": 0.101, "PBEsol": 0.102}, "agreement": "The methods agree on the sign. They span 0.004, or 4% of their mean size.", "lowest_site_near_the_fault": {"height_ang": -2.83, "segregation_energy_eV": {"r2SCAN": 0.005, "HSE06": 0.003, "PBEsol": 0.008}}, "sites": [{"height_ang": -0.32, "segregation_energy_eV": {"r2SCAN": 0.098, "HSE06": 0.101, "PBEsol": 0.102}, "r2SCAN": {"without_the_guest": {"stacking": "cubic", "neighbours_ang": "3 Si at 1.883, 1 Si at 1.888"}, "neighbours_ang": "3 Si at 2.139, 1 Si at 2.147", "move_off_the_site_ang": 0.01, "bader_charge_e": -2.0, "gap_on_a_mesh_that_misses_the_band_edges_eV": 2.15}}, {"height_ang": 2.19, "segregation_energy_eV": {"r2SCAN": 0.157, "HSE06": 0.163, "PBEsol": 0.155}, "r2SCAN": {"without_the_guest": {"stacking": "cubic", "neighbours_ang": "4 Si at 1.886"}, "neighbours_ang": "4 Si at 2.143", "move_off_the_site_ang": 0.02, "bader_charge_e": -2.1, "gap_on_a_mesh_that_misses_the_band_edges_eV": 2.22}}, {"height_ang": -2.83, "segregation_energy_eV": {"r2SCAN": 0.005, "HSE06": 0.003, "PBEsol": 0.008}, "r2SCAN": {"without_the_guest": {"stacking": "cubic", "neighbours_ang": "3 Si at 1.883, 1 Si at 1.888"}, "neighbours_ang": "3 Si at 2.140, 1 Si at 2.152", "move_off_the_site_ang": 0.02, "bader_charge_e": -2.0, "gap_on_a_mesh_that_misses_the_band_edges_eV": 2.21}}, {"height_ang": 4.72, "segregation_energy_eV": {"r2SCAN": 0.137}, "r2SCAN": {"without_the_guest": {"stacking": "hexagonal", "neighbours_ang": "3 Si at 1.884, 1 Si at 1.893"}, "neighbours_ang": "3 Si at 2.142, 1 Si at 2.153", "move_off_the_site_ang": 0.01, "bader_charge_e": -2.1, "gap_on_a_mesh_that_misses_the_band_edges_eV": 2.38}}, {"height_ang": 9.75, "role": "the reference", "stands_at_eV": 0.068, "r2SCAN": {"without_the_guest": {"stacking": "cubic", "neighbours_ang": "4 Si at 1.885"}, "neighbours_ang": "3 Si at 2.142, 1 Si at 2.149", "move_off_the_site_ang": 0.03, "bader_charge_e": -2.1, "gap_on_a_mesh_that_misses_the_band_edges_eV": 2.58}}, {"height_ang": -10.38, "segregation_energy_eV": {"r2SCAN": 0.01}, "r2SCAN": {"without_the_guest": {"stacking": "hexagonal", "neighbours_ang": "3 Si at 1.882, 1 Si at 1.893"}, "neighbours_ang": "3 Si at 2.139, 1 Si at 2.156", "move_off_the_site_ang": 0.0, "bader_charge_e": -2.0, "gap_on_a_mesh_that_misses_the_band_edges_eV": 2.62}}], "clean_fault_r2SCAN": {"energy_mJ_per_m2": 15.2, "expansion_along_the_normal_ang": -0.001, "volume_for_each_site_ang3": 10.31}, "perfect_crystal_r2SCAN": {"space_group": "P6_3mc (186)", "unstrained_cell_to_which_the_indices_refer": {"a_ang": 3.076, "b_ang": 3.076, "c_ang": 10.071, "alpha": 90.0, "beta": 90.0, "gamma": 120.0}, "bulk_modulus_at_fixed_shape_and_sites_GPa": 228, "unstrained_gap_on_its_own_denser_mesh_eV": 2.61}, "structures_r2SCAN": {"about": "The atoms are those nearest the guest, in Å from it, with z along the fault's normal.", "cell_ang": [[9.228, -5.328, 0.0], [0.0, 10.655, 0.0], [0.0, 0.0, 22.658]], "at_a_height_of_-0.32_ang": ["P 0.000 0.000 0.000", "Si 1.743 1.007 0.723", "Si 0.000 -2.013 0.724", "Si -1.743 1.007 0.724", "Si 0.000 0.000 -2.147", "C -1.561 -2.706 0.007", "C -3.124 0.001 0.007", "C 1.564 2.706 0.007", "C 3.125 0.001 0.007", "C 1.562 -2.706 0.008", "C -1.563 2.706 0.007", "C -1.565 -0.903 -2.555", "C 1.566 -0.903 -2.555", "C 0.000 1.808 -2.556", "C 1.564 0.903 2.568", "C 0.000 -1.805 2.569", "C -1.564 0.903 2.569"], "at_the_reference": ["P 0.000 0.000 0.000", "Si -1.740 1.005 0.744", "Si 0.000 -2.009 0.744", "Si 1.740 1.005 0.744", "Si 0.001 0.000 -2.149", "C -1.567 -0.905 -2.535", "C 0.000 1.810 -2.535", "C 1.568 -0.905 -2.535", "C -1.562 -2.706 0.026", "C -3.124 0.001 0.026", "C 1.563 2.706 0.026", "C 3.125 0.001 0.026", "C 1.563 -2.706 0.026", "C -1.562 2.706 0.026", "C -1.563 0.904 2.595", "C 0.001 -1.806 2.595", "C 1.565 0.904 2.594", "Si 0.001 0.000 3.179"]}, "run_times": ["r²SCAN relaxation of the perfect crystal, in VASP (8 atoms): 614 s on 16 vCPUs (AMD EPYC).", "r²SCAN relaxation of a fault, with single points of it and of the perfect crystal, in VASP, 2 runs (18 to 42 atoms): 239 to 619 s each on 32 vCPUs (AMD EPYC, Intel Xeon).", "a search of a guest's sites and forms on the learned potential PET-MAD (216 atoms): 190 s on 16 vCPUs (AMD EPYC).", "r²SCAN runs of the wide cell without a guest, in VASP, 2 runs (216 atoms): 447 to 3,154 s each on 32 vCPUs (AMD EPYC).", "r²SCAN relaxation and single point of a guest at one site, in VASP, 6 runs (216 atoms): 2,233 to 4,185 s each on 32 vCPUs (AMD EPYC, Intel Xeon).", "HSE06 single points on r²SCAN's structures, in VASP, 4 runs (216 atoms): 1,175 to 1,909 s each on 32 vCPUs (AMD EPYC).", "PBEsol search for the perfect crystal's volume, in VASP (8 atoms): 41 s on 16 vCPUs (AMD EPYC).", "PBEsol single points on r²SCAN's structures, in VASP, 4 runs (216 atoms): 197 to 250 s each on 32 vCPUs (AMD EPYC, Intel Xeon)."]}